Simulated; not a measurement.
{"series": "Paramagnetic pairs with Na on a site of Mg in rock-salt MgO, at the charge +1", "what_changes": "its partner (a small v is a vacancy)", "about": "These values are gathered from the members' own records, and the series may have further members that aren't given here. A pair of members is compared in the methods that have both. The methods disagree on it if two put it in opposite orders, each by more than any stated margin, and it's otherwise too close to tell if one is within that margin. Signs are counted likewise. A percentage is null where the mean size is within the margin. Agreement between methods doesn't show that they're right.", "quantities": [{"quantity": "the principal hyperfine coupling of ²⁵Mg, for the shell and along the axis where it's largest in HSE06, in MHz", "methods_and_checks": ["These are calculated by DFT in VASP, in HSE06, a dielectric-dependent PBE0, r²SCAN and PBEsol, all at HSE06's static structure, with no spin–orbit coupling. Even in the hybrids, a small isotropic part can be off by tens of per cent or more for that reason, as each record's tests on radicals show. Each cell has one k-point. For the same spin density a coupling goes as 1/S. Against measured couplings, HSE06's median error in size was 7% for nuclei other than transition-metal guests' own, which passed our check, and 39% for those, which missed it: d³ and d⁵ ions were too small, and the d⁷ and d⁸ ions of Co, Ni and Cu too large."], "members": [{"member": "B_Mg, S = 1/2", "HSE06": 5.84, "DD-PBE0": 5.45, "r²SCAN": 4.94, "PBEsol": 3.47}, {"member": "N_O, S = 1/2", "note": "never the lowest charge", "HSE06": 2.82, "DD-PBE0": 2.9, "r²SCAN": 2.87, "PBEsol": 2.69}, {"member": "v_Mg, S = 2", "HSE06": 1.68, "DD-PBE0": 1.63, "r²SCAN": 1.29, "PBEsol": 0.83}], "agreement": {"margin": 1.0, "all methods": {"on_each_member's_sign": {"agree": 2, "disagree": 0, "too_close_to_tell": 1}, "on_each_pair's_order": {"agree": 2, "disagree": 0, "too_close_to_tell": 1}}, "DD-PBE0 against HSE06": {"on_each_member's_sign": {"agree": 3, "disagree": 0}, "on_each_pair's_order": {"agree": 3, "disagree": 0}, "mean_difference": -0.12, "mean_absolute_difference_as_percent_of_the_mean_size": 5.0, "mean_absolute_difference_in_changes_between_members_as_percent_of_their_mean_size": 11.3}, "r²SCAN against HSE06": {"on_each_member's_sign": {"agree": 3, "disagree": 0}, "on_each_pair's_order": {"agree": 3, "disagree": 0}, "mean_difference": -0.413, "mean_absolute_difference_as_percent_of_the_mean_size": 13.0, "mean_absolute_difference_in_changes_between_members_as_percent_of_their_mean_size": 22.8}, "PBEsol against HSE06": {"on_each_member's_sign": {"agree": 2, "disagree": 0, "too_close_to_tell": 1}, "on_each_pair's_order": {"agree": 2, "disagree": 0, "too_close_to_tell": 1}, "mean_difference": -1.12, "mean_absolute_difference_as_percent_of_the_mean_size": 32.4, "mean_absolute_difference_in_changes_between_members_as_percent_of_their_mean_size": 53.8}}}, {"quantity": "the principal hyperfine coupling of ¹⁷O, for the shell and along the axis where it's largest in HSE06, in MHz", "methods_and_checks": ["These are calculated by DFT in VASP, in HSE06, a dielectric-dependent PBE0, r²SCAN and PBEsol, all at HSE06's static structure, with no spin–orbit coupling. Even in the hybrids, a small isotropic part can be off by tens of per cent or more for that reason, as each record's tests on radicals show. Each cell has one k-point. For the same spin density a coupling goes as 1/S. Against measured couplings, HSE06's median error in size was 7% for nuclei other than transition-metal guests' own, which passed our check, and 39% for those, which missed it: d³ and d⁵ ions were too small, and the d⁷ and d⁸ ions of Co, Ni and Cu too large."], "members": [{"member": "B_Mg, S = 1/2", "HSE06": -270.0, "DD-PBE0": -289.0, "r²SCAN": -268.0, "PBEsol": -163.0}, {"member": "N_O, S = 1/2", "note": "never the lowest charge", "HSE06": -55.4, "DD-PBE0": -56.6, "r²SCAN": -60.9, "PBEsol": -47.6}, {"member": "v_Mg, S = 2", "HSE06": -69.3, "DD-PBE0": -73.9, "r²SCAN": -70.3, "PBEsol": -38.8}], "agreement": {"margin": 1.0, "all methods": {"on_each_member's_sign": {"agree": 3, "disagree": 0}, "on_each_pair's_order": {"agree": 2, "disagree": 1}}, "DD-PBE0 against HSE06": {"on_each_member's_sign": {"agree": 3, "disagree": 0}, "on_each_pair's_order": {"agree": 3, "disagree": 0}, "mean_difference": -8.27, "mean_absolute_difference_as_percent_of_the_mean_size": 6.3, "mean_absolute_difference_in_changes_between_members_as_percent_of_their_mean_size": 8.3}, "r²SCAN against HSE06": {"on_each_member's_sign": {"agree": 3, "disagree": 0}, "on_each_pair's_order": {"agree": 3, "disagree": 0}, "mean_difference": -1.5, "mean_absolute_difference_as_percent_of_the_mean_size": 2.2, "mean_absolute_difference_in_changes_between_members_as_percent_of_their_mean_size": 3.5}, "PBEsol against HSE06": {"on_each_member's_sign": {"agree": 3, "disagree": 0}, "on_each_pair's_order": {"agree": 2, "disagree": 1}, "mean_difference": 48.4, "mean_absolute_difference_as_percent_of_the_mean_size": 36.8, "mean_absolute_difference_in_changes_between_members_as_percent_of_their_mean_size": 46.2}}}]}